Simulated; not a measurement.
{"property": "how strain changes a point defect's energies", "host": "zircon-type HfSiO4", "formula": "HfSiO4", "defect": "Si on a site of Hf paired with Si on a site of Hf", "symbol": "Si_Hf–Si_Hf", "method": "Plane-wave PAW DFT, in a supercell of 180 sites with one k-point away from Γ, Gaussian smearing of 0.01 eV and no symmetry, at 0 K and without vibrations, dispersion or spin–orbit coupling. Each charge starts from its own lowest site, structure and spin, which a search of many sites, rebonded shapes and random moves had found in r²SCAN and HSE06, without strain and with an older build. HSE06 relaxed the atoms to 0.005 eV/Å without strain, and to 0.01 at each strain of the series. DD-r²SCAN, r²SCAN and HSEsol each moved the atoms again, without strain. Each method has its own lattice and elastic constants, and its cutoff's middle is 510 eV in HSE06, 570 eV in DD-r²SCAN, 570 eV in r²SCAN and 570 eV in HSEsol. DD-r²SCAN is a dielectric-dependent global hybrid on r²SCAN, whose 26.9% of exact exchange is the inverse of r²SCAN's optical permittivity. Each relaxed cell was searched for lower electronic states, with an open shell's net spin held. A strained one starts from the unstrained structure and magnetic order, so another form may come lower under strain. Dipoles come from the stress less the perfect supercell's, averaged over the defect's own symmetry. Charged formation energies have Kumagai and Oba's correction, with r²SCAN's static permittivity and its slope in the strain. Their dipoles take the band edge's own slope, in place of the program's estimated offset.", "known_error": "Against measurements, and as a share of their mean size, HSE06 missed the volumes of 12 dopants in Si, Ge, GaAs and diamond by 20% on average, the pressure shifts of 16 levels in Si, Ge, GaAs and InP by 19%, and the traceless dipoles of 6 defects in Si and diamond by 26%, with every clear sign right. Most of those levels' shifts are largely the band's own. No other host was checked, and so no oxide or nitride.", "definitions": "Strain and stress are positive in tension. The conventional cell's a lies along x and its b in the plane of x and y, and tensors are listed as xx, yy, zz, yz, xz and xy. The elastic dipole is minus the formation energy's slope in the strain, with the atoms' chemical potentials fixed. The relaxation volume is that energy's slope in the pressure, where 1 Å³ is 6.24 meV/GPa. It's the crystal's change of volume at a fixed number of sites. An atom's listed neighbours are only its nearest, and may leave out bonds that are over about a tenth longer. A charged defect's values depend on where its electrons go, and have the Fermi level tied to the valence band's top unless they name the conduction band. Where a strain splits either edge, dipoles and slopes take its mean, while the series takes the highest valence state and the lowest conduction one. Under biaxial strain the crystal is a film on the named plane with a free face, and under uniaxial stress a bar along the named direction with free sides, both by linear elasticity. Slopes are for the printed orientation under each equivalent plane or direction. The series takes at each sign the one that lowers the energy most, as if the defect could turn. Each charge is oriented and turned by itself, so the difference of two charges' printed slopes needn't be a level's. The values hold only for the printed form and its copies under the host's symmetry. Any form on an unlike site or along an unlike bond wasn't strained, though it can lie close in energy and have slopes of the other sign.", "notes": ["By the search it can also take the charge -4, +2, +3 and +4, at which it wasn't strained.", "All the methods share a supercell and k-point that needn't have the host's symmetry. Where an unpaired electron has nearly equal orbitals to choose from, that can pick one or turn the dipole.", "r²SCAN has no value for the charge +1, since its spin was shared out differently.", "At a biaxial strain of -2% in HSE06, the charge 0 may have changed its form, as an atom moved 0.16 Å and its energy is 22 meV higher than the stresses account for."], "host_crystal": {"space_group": "I4_1/amd", "a_b_c_Å": {"HSE06": [6.591, 6.591, 5.958], "DD-r²SCAN": [6.552, 6.552, 5.937], "r²SCAN": [6.581, 6.581, 5.971], "HSEsol": [6.547, 6.547, 5.927]}, "volume_per_atom_Å3": {"HSE06": 10.78, "DD-r²SCAN": 10.62, "r²SCAN": 10.78, "HSEsol": 10.58}, "bulk_modulus_GPa": {"HSE06": 231, "DD-r²SCAN": 248, "r²SCAN": 235, "HSEsol": 244}, "elastic_constants_in_HSE06_GPa": {"C11": 438, "C12": 66, "C13": 155, "C33": 507, "C44": 116, "C66": 53}, "band_gap_eV": {"HSE06": 7.24, "DD-r²SCAN": 8.67, "r²SCAN": 5.99, "HSEsol": 7.25}, "gap_under_pressure_meV_per_GPa": {"HSE06": 24.6, "DD-r²SCAN": 24.3, "r²SCAN": 24.8, "HSEsol": 22.5}, "dipole_to_add_per_unit_charge_for_the_conduction_band_in_HSE06_eV": [5.8, 5.8, 5.3, 0.0, 0.0, 0.0]}, "states": [{"charge": 1, "net_spin_μB": 1, "structure_in_HSE06": {"point_group_within_0.04_Å": "1", "in_words": "One Si lies between the sites, with 4 O at 1.59 to 1.68 Å. One Si lies between the sites, with 4 O at 1.60 to 1.70 Å. A site of Hf, which in the perfect crystal has 8 neighbours at a mean 2.19 Å, is empty, with 4 O at 2.11 to 2.19 Å and 4 O at 2.39 to 2.51 Å from its middle. A site of Hf, which in the perfect crystal has 8 neighbours at a mean 2.19 Å, is empty, with 8 O at 2.02 to 2.45 Å from its middle. The host's other largest moves are O by 0.52 Å, O by 0.38 Å, O by 0.34 Å and Hf by 0.34 Å. The largest moments, in μB, are 0.82 on O.", "nearest_atoms_Å": ["Si -2.08 1.28 0.98", "Si 0.71 -1.11 -0.34", "O -3.09 0.04 0.88", "O 0.30 -0.24 -1.61", "O 1.06 -0.24 0.95", "O -1.03 1.86 -0.08", "O -1.17 1.16 2.33", "O 2.00 -2.14 -0.56", "O -0.59 -2.13 -0.09", "O -2.90 2.75 1.29", "O 4.39 -0.14 -1.52", "O 2.33 2.06 -0.68", "O -1.03 -1.44 2.47", "O -2.32 -0.08 -1.62", "O 2.38 1.23 -3.18", "O 2.35 -1.44 -3.16", "O 3.70 -0.14 1.04", "Hf -0.77 3.46 2.04"]}, "Bader_charges_and_volumes_in_HSE06": "Si +3.33 e and 2.8 Å³; Si +3.31 e and 2.9 Å³; the perfect host's Hf +2.85 e and 9.4 Å³; the perfect host's O -1.54 e and 13.1 Å³; the perfect host's Si +3.30 e and 2.8 Å³", "elastic_dipole_eV": {"HSE06": [13.3, 12.5, 23.2, 6.0, -0.3, 2.7], "DD-r²SCAN": [12.4, 11.4, 22.4, 6.1, -0.1, 2.9], "HSEsol": [12.4, 11.6, 21.7, 5.5, -0.1, 2.8]}, "relaxation_volume_Å3": {"HSE06": 10.5, "DD-r²SCAN": 9.2, "HSEsol": 9.3}, "relaxation_volume_with_the_Fermi_level_at_the_conduction_band_Å3": {"HSE06": 14.4, "DD-r²SCAN": 13.1, "HSEsol": 12.9}, "slopes_of_the_formation_energy": {"meV_per_%_of_biaxial_strain": {"(0 0 1)": {"HSE06": -117, "DD-r²SCAN": -102, "HSEsol": -108}}, "meV_per_%_of_strain_under_uniaxial_stress": {"[1 0 0]": {"HSE06": -60, "DD-r²SCAN": -54, "HSEsol": -55}, "[0 1 0]": {"HSE06": -51, "DD-r²SCAN": -43, "HSEsol": -47}}}}, {"charge": 0, "net_spin_μB": 0, "structure_in_HSE06": {"point_group_within_0.1_Å": "-1", "in_words": "One Si has 5 O at 1.68 to 1.86 Å, and lies 0.56 Å from a site of Hf, which in the perfect crystal has 8 neighbours at a mean 2.19 Å. A second has the same distances. The host's other largest moves are O by 0.75 Å, O by 0.75 Å, O by 0.73 Å and O by 0.73 Å.", "nearest_atoms_Å": ["Si -1.86 0.50 0.89", "Si 1.86 -0.50 -0.89", "O 0.29 -0.03 -1.27", "O -0.29 0.03 1.27", "O 1.70 -2.14 -0.45", "O -1.70 2.14 0.45", "O 2.21 -0.11 0.80", "O -3.56 0.08 1.13", "O -2.21 0.11 -0.80", "O 3.56 -0.08 -1.13", "O 1.90 -1.18 -2.62", "O -1.90 1.18 2.62"]}, "Bader_charges_and_volumes_in_HSE06": "Si +3.32 e and 2.9 Å³; Si +3.32 e and 2.9 Å³", "elastic_dipole_eV": {"HSE06": [-27.9, 5.0, -24.9, 4.7, -17.8, -1.4], "DD-r²SCAN": [-32.5, 3.0, -26.9, 4.8, -18.4, -1.3], "r²SCAN": [-30.2, 3.3, -24.7, 4.3, -17.6, -1.2], "HSEsol": [-31.3, 1.0, -25.8, 4.1, -17.6, -1.1]}, "relaxation_volume_Å3": {"HSE06": -10.0, "DD-r²SCAN": -11.3, "r²SCAN": -10.9, "HSEsol": -11.5}, "slopes_of_the_formation_energy": {"meV_per_%_of_biaxial_strain": {"(0 0 1)": {"HSE06": 77, "DD-r²SCAN": 131, "r²SCAN": 116, "HSEsol": 145}}, "meV_per_%_of_strain_under_uniaxial_stress": {"[1 0 0]": {"HSE06": 209, "DD-r²SCAN": 248, "r²SCAN": 231, "HSEsol": 239}, "[0 1 0]": {"HSE06": -136, "DD-r²SCAN": -124, "r²SCAN": -121, "HSEsol": -102}}}}, {"charge": -2, "net_spin_μB": 0, "structure_in_HSE06": {"point_group_within_0.1_Å": "1", "in_words": "One Si lies between the sites, with 4 O at 1.62 to 1.85 Å. One Si has 3 O at 1.70 to 1.77 Å and 1 Si at 2.37 Å, and lies 0.68 Å from a site of Hf, which in the perfect crystal has 8 neighbours at a mean 2.19 Å. A site of Hf, which in the perfect crystal has 8 neighbours at a mean 2.19 Å, is empty, with 8 O at 2.12 to 2.63 Å from its middle. The host's other largest moves are O by 0.56 Å, O by 0.38 Å, O by 0.33 Å and O by 0.31 Å.", "nearest_atoms_Å": ["Si 0.07 -0.75 -0.02", "Si 1.81 0.63 -0.84", "O -0.74 -0.02 -1.23", "O 0.14 -0.12 1.49", "O 3.46 0.28 -1.04", "O 1.61 2.23 -0.28", "O 1.15 -2.08 -0.16", "O 1.54 1.25 -2.48", "O -1.33 -1.90 0.32", "O -1.85 2.27 0.46", "O -4.08 0.10 1.22", "O -1.87 1.43 3.00", "O -1.91 -1.25 2.97", "O -3.33 0.11 -1.33"]}, "Bader_charges_and_volumes_in_HSE06": "Si +3.21 e and 3.1 Å³; Si +1.86 e and 8.4 Å³", "elastic_dipole_eV": {"HSE06": [14.7, 15.5, 24.7, -2.8, 1.3, 0.2], "DD-r²SCAN": [14.3, 15.3, 24.6, -2.9, 1.7, 0.3], "r²SCAN": [14.2, 15.1, 23.9, -2.7, 1.5, 0.3], "HSEsol": [14.5, 15.2, 23.5, -2.5, 1.6, 0.3]}, "relaxation_volume_Å3": {"HSE06": 11.9, "DD-r²SCAN": 11.0, "r²SCAN": 11.4, "HSEsol": 11.0}, "relaxation_volume_with_the_Fermi_level_at_the_conduction_band_Å3": {"HSE06": 4.0, "DD-r²SCAN": 3.2, "r²SCAN": 3.5, "HSEsol": 3.8}, "slopes_of_the_formation_energy": {"meV_per_%_of_biaxial_strain": {"(0 0 1)": {"HSE06": -152, "DD-r²SCAN": -146, "r²SCAN": -145, "HSEsol": -153}}, "meV_per_%_of_strain_under_uniaxial_stress": {"[1 0 0]": {"HSE06": -68, "DD-r²SCAN": -64, "r²SCAN": -64, "HSEsol": -68}, "[0 1 0]": {"HSE06": -76, "DD-r²SCAN": -74, "r²SCAN": -73, "HSEsol": -76}}}}], "levels": [{"transition": "(+1/0)", "above_the_valence_band_eV": {"HSE06": 1.02, "DD-r²SCAN": 1.68, "HSEsol": 0.47}, "growth_of_its_distance_from_the_valence_band_meV_per_GPa": {"HSE06": -128, "DD-r²SCAN": -128, "HSEsol": -130}, "growth_of_its_distance_from_the_conduction_band_meV_per_GPa": {"HSE06": 152, "DD-r²SCAN": 153, "HSEsol": 153}}, {"transition": "(0/-2)", "above_the_valence_band_eV": {"HSE06": 4.05, "DD-r²SCAN": 4.98, "r²SCAN": 3.27, "HSEsol": 4.3}, "growth_of_its_distance_from_the_valence_band_meV_per_GPa": {"HSE06": 68, "DD-r²SCAN": 70, "r²SCAN": 70, "HSEsol": 70}, "growth_of_its_distance_from_the_conduction_band_meV_per_GPa": {"HSE06": -44, "DD-r²SCAN": -45, "r²SCAN": -45, "HSEsol": -48}}], "agreement_of_the_methods": "Each of the defect's volumes and slopes has 3 to 4 methods. Of the 18 that aren't close to zero, they agree on every sign, and their range is a median 10% of the largest size. They agree on the order of the charges' volumes.", "series_in_HSE06": {"hydrostatic_pressure": {"volume_change_%": [-1.5, 0.0, 1.5], "pressure_GPa": [3.61, 0.0, -3.33], "band_gap_eV": [7.323, 7.238, 7.152], "charge_+1": {"change_in_formation_energy_meV": [206, 0, -250], "the_same_at_the_conduction_band_meV": [290, 0, -336], "mean_distance_from_Si_to_its_4_nearest_O_Å": [1.631, 1.634, 1.636]}, "charge_0": {"change_in_formation_energy_meV": [-253, 0, 181], "mean_distance_from_Si_to_its_5_nearest_O_Å": [1.757, 1.758, 1.76]}, "charge_-2": {"change_in_formation_energy_meV": [236, 0, -273], "mean_distance_from_Si_to_its_3_nearest_O_Å": [1.688, 1.692, 1.695]}, "(+1/0)_above_the_valence_band_eV": [0.558, 1.016, 1.447], "(0/-2)_above_the_valence_band_eV": [4.295, 4.05, 3.823]}, "biaxial_strain_on_(0 0 1)": {"strain_%": [-2.0, -1.0, 0.0, 1.0, 2.0], "stress_GPa": [-9.11, -4.33, 0.0, 3.88, 7.31], "volume_change_per_unit_strain": 1.39, "band_gap_eV": [7.374, 7.32, 7.238, 7.15, 7.062], "rise_of_the_valence_top_beyond_its_mean_slope_meV": [-2, 1, 0, 5, 11], "charge_+1": {"change_in_formation_energy_meV": [48, 76, 0, -152, -370], "the_same_at_the_conduction_band_meV": [183, 158, 0, -240, -546], "mean_distance_from_Si_to_its_4_nearest_O_Å": [1.629, 1.631, 1.634, 1.636, 1.639]}, "charge_0": {"change_in_formation_energy_meV": [-522, -160, 0, 4, -122], "mean_distance_from_Si_to_its_5_nearest_O_Å": [1.788, 1.765, 1.758, 1.756, 1.756]}, "charge_-2": {"change_in_formation_energy_meV": [179, 118, 0, -183, -413], "mean_distance_from_Si_to_its_3_nearest_O_Å": [1.685, 1.689, 1.692, 1.695, 1.697]}, "(+1/0)_above_the_valence_band_eV": [0.447, 0.78, 1.016, 1.172, 1.264], "(0/-2)_above_the_valence_band_eV": [4.401, 4.189, 4.05, 3.957, 3.905]}, "uniaxial_stress_along_[1 0 0]_unless_another_is_named": {"strain_%": [-1.0, 0.0, 1.0], "stress_GPa": [-4.05, 0.0, 3.74], "volume_change_per_unit_strain": 0.66, "band_gap_eV": [7.277, 7.238, 7.197], "charge_+1": {"direction": ["[0 1 0]", null, "[1 0 0]"], "change_in_formation_energy_meV": [25, 0, -83], "the_same_at_the_conduction_band_meV": [64, 0, -125], "mean_distance_from_Si_to_its_4_nearest_O_Å": [1.632, 1.634, 1.635]}, "charge_0": {"direction": ["[1 0 0]", null, "[0 1 0]"], "change_in_formation_energy_meV": [-249, 0, -163], "mean_distance_from_Si_to_its_5_nearest_O_Å": [1.759, 1.758, 1.755]}, "charge_-2": {"direction": ["[1 0 0]", null, "[0 1 0]"], "change_in_formation_energy_meV": [48, 0, -95], "mean_distance_from_Si_to_its_3_nearest_O_Å": [1.69, 1.692, 1.693]}, "(+1/0)_above_the_valence_band_eV": [0.742, 1.016, 0.936], "(0/-2)_above_the_valence_band_eV": [4.199, 4.05, 4.084]}}, "run_times": ["HSE06 relaxation and search for lower states of the perfect supercell, in the DFT code (180 atoms): 38 s on one H200.", "HSE06 relaxation and search for lower states, in the DFT code, 3 runs (180 atoms): 44 to 61 s each on one H100.", "HSE06 relaxations and searches for lower states under strain of the perfect supercell, in the DFT code, 4 runs (180 atoms): 69 to 143 s each on one H200.", "HSE06 relaxations and searches for lower states under strain, in the DFT code, 3 runs (180 atoms): 314 to 493 s each on one H100.", "DD-r²SCAN relaxation and search for lower states of the perfect supercell, in the DFT code (180 atoms): 55 s on one H200.", "DD-r²SCAN relaxation and search for lower states, in the DFT code, 3 runs (180 atoms): 61 to 97 s each on one H100.", "r²SCAN relaxation and search for lower states of the perfect supercell, in the DFT code (180 atoms): 201 s on 16 vCPUs (AMD EPYC).", "r²SCAN relaxation and search for lower states, in the DFT code, 3 runs (180 atoms): 286 to 1,274 s each on 16 vCPUs (AMD EPYC 9755, Intel Xeon 6975P-C, Intel Xeon Platinum 8259CL).", "HSEsol relaxation and search for lower states of the perfect supercell, in the DFT code (180 atoms): 69 s on one H100.", "HSEsol relaxation and search for lower states, in the DFT code, 3 runs (180 atoms): 58 to 72 s each on one H100."]}